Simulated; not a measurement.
{"formula": "Fr2CuH3", "space_group": "C2/c", "property": "effective masses", "method": {"name": "r²SCAN without spin–orbit coupling or phonons, as the bare bands' conductivity masses, averaged over each edge's carriers at 300 K", "program": "The DFT code and BoltzTraP2 26.3.1", "known_error": "In our tests against HSE06 with spin–orbit coupling, r²SCAN's mean masses were 8% off for the electrons of 12 semiconductors and 13% off for the holes of nine, which were mostly too light."}, "notes": ["A carrier's mass is the harmonic mean over directions.", "The distance to the next band is the least at one k-point, among the states within 0.1 eV of the edge.", "Spin–orbit coupling on its heavy atoms can change the masses markedly.", "Coordinates of k are in the reciprocal axes of the conventional cell.", "The remaining notes are on the crystal's structure and ground state.", "Nearly all the compounds of Fr from which the hull is built are copies of like elements' compounds, so a missing competing phase is likelier than usual.", "The gap in r²SCAN is typically 20 to 30% too narrow, by our tests."], "caution": "Some of these results are doubtful; see the notes after them.", "values": {"electron_mass_mₑ": 0.6, "electron_masses_by_direction_mₑ": {"at 5° from the normal to the bc plane": 0.44, "along b": 0.46, "at 5° from c": 1.8}, "electron_density_of_states_mass_mₑ": 0.7, "effective_density_of_conduction_states_at_300_K_per_cm3": 1.5e+19, "conduction_bottom_at": "zone-boundary point k = (1, 0, 0)", "distance_to_the_next_conduction_band_eV": 1.36, "hole_mass_mₑ": 2.8, "hole_masses_by_direction_mₑ": {"at 18° from the normal to the ab plane": 1.6, "along b": 4.4, "at 18° from a": 4.5}, "hole_density_of_states_mass_mₑ": 8.3, "effective_density_of_valence_states_at_300_K_per_cm3": 6e+20, "valence_top_at": "Γ", "distance_to_the_next_valence_band_eV": 0.0}, "structure": {"cell": {"a": 10.769, "b": 7.522, "c": 8.895, "beta": 121.28}, "sites": [["Fr", "8f", 0.1585, 0.1958, 0.1757], ["Cu", "4e", 0, 0.5901, 0.25], ["H", "4e", 0, 0.8052, 0.25], ["H", "8f", 0.1247, 0.4822, 0.4163]], "relaxed_in": "r²SCAN", "starting_structure": "a guess, made by putting other elements into another crystal's structure, with its cell estimated from like compounds, by learned potentials and a fit to DFT's volumes"}, "ground_state": {"method": "r²SCAN", "program": "dft", "energy_above_hull_meV_per_atom": 0, "magnetic_order": "none"}, "notes_on_the_results": {"notes": ["With spin–orbit coupling the valence top is at a point near k = (0.63, 0, −0.33), so the holes' masses may differ from these."]}, "run_times": {"this_property": ["r²SCAN single point with band energies, 5 runs (12 atoms, 36 k-points): from 11 s (bands at 55 k-points) to 49 s (bands at 320 k-points) on 16 vCPUs (Intel Xeon), summing to 2.8 min.", "r²SCAN single point with band energies, 2 runs (12 atoms, 36 k-points): 19 s (bands at 1 k-point) and 37 s (bands at 30 k-points) on 4 vCPUs (Intel Xeon).", "BoltzTraP2, band interpolation and Boltzmann transport (12 atoms, 5 bands, 596 irreducible k-points): 41 s on 4 vCPUs (AMD EPYC).", "Together these used 52 vCPU-minutes."]}}